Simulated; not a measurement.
{"formula": "Sr2PtGa10", "space_group": "I4/mmm", "property": "Bader charges", "method": {"name": "r²SCAN, with Bader's analysis of the density", "program": "our DFT code", "known_error": "In our tests on over 100 crystals, our DFT code's and VASP's mean charges of an element differed by 0.01 e in the median, and by about 0.3 e at most, in perchlorates, where our DFT code's match a calculation with all the electrons."}, "notes": ["Sites are numbered by element in the order of the structure's list, and are given only where an element's atoms differ by 0.05 e or more.", "A Bader charge is not an oxidation state: in a salt it's usually smaller, and in an alloy it also counts how the atoms share the space.", "Our own script averages the atoms' charges, and gives any maximum of the density on a bond between two like atoms of a non-metal or metalloid to those atoms.", "Electrons between the atoms, as in an electride, count as an atom's unless the density has a maximum there.", "The values leave out spin–orbit coupling."], "values": {"mean_charges_e": {"Sr": 1.37, "Pt": -1.38, "Ga": -0.13}, "charges_of_unlike_sites_e": {"Ga1": -0.2, "Ga2": -0.44, "Ga3": -0.52, "Ga4": 0.24}, "mean_basin_volumes_Å3": {"Sr": 19.1, "Pt": 23.8, "Ga": 19.8}}, "structure": {"cell": {"a": 4.386, "c": 27.009}, "sites": [["Sr", "4e", 0, 0, 0.1469], ["Pt", "2a", 0, 0, 0], ["Ga", "4d", 0, 0.5, 0.25], ["Ga", "4e", 0, 0, 0.3032], ["Ga", "4e", 0, 0, 0.3958], ["Ga", "8g", 0, 0.5, 0.0507]], "relaxed_in": "r²SCAN", "starting_structure": "a guess, made by putting other elements into another crystal's structure, and relaxing or resizing it with learned potentials"}, "ground_state": {"method": "r²SCAN", "program": "our DFT code", "energy_above_hull_meV_per_atom": 0, "magnetic_order": "none"}, "run_times": {"this_property": ["Our DFT code, r²SCAN single point with Bader charges (13 atoms, 400 k-points): 42 s on 4 vCPUs (AMD EPYC)."]}}